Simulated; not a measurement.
{"formula": "MnNi3Al4", "space_group": "P4/mmm", "property": "altermagnetism and spin splitting", "method": {"name": "r²SCAN", "program": "dft", "known_error": "Its classing of a given order agreed with a second analysis for all 137 antiferromagnets in our tests, so it is as sure as the calculated order and structure."}, "notes": ["The remaining notes are on the crystal's structure and ground state.", "r²SCAN can give a metal moments that are too large, or that the real one lacks, and can choose the wrong order."], "caution": "The crystal's structure or ground state is in some doubt; see the notes after the results.", "structure": {"cell": {"a": 2.836, "c": 12.178}, "sites": [["Mn", "1a", 0, 0, 0], ["Ni", "1b", 0, 0, 0.5], ["Ni", "2g", 0, 0, 0.2621], ["Al", "2h", 0.5, 0.5, 0.1419], ["Al", "2h", 0.5, 0.5, 0.381]], "relaxed_in": "r²SCAN", "starting_structure": "a guess, made by putting other elements into another crystal's structure, and relaxing or resizing it with learned potentials"}, "values": {"is_altermagnet": false, "largest_spin_moment_within_a_sphere_μB": 3.08}, "ground_state": {"method": "r²SCAN", "program": "dft", "energy_above_hull_meV_per_atom": 7, "magnetic_order": "antiferromagnetic", "kind_of_order_is_decided_in_this_method": false}, "notes_on_the_results": {"notes": ["In the calculated order, spins are parallel out to 12.03 Å, and opposed in all of the Mn–Mn pairs at 12.18 Å and in all at 12.50 Å. The real crystal's pattern can be another.", "It isn't an altermagnet, since a translation takes one spin's atoms to the other's, which makes the two spins' bands the same at every k-point. None of the orders that were searched is one.", "The remaining notes are on the crystal's structure and ground state.", "The magnetic order is undecided, since the lowest states are too close to rank with confidence."]}}